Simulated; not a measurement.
{"formula": "La3Al2Sn4", "space_group": "C2/m", "property": "Bader charges", "method": {"name": "r²SCAN, with Bader's analysis of the density", "program": "our DFT code", "known_error": "In our tests on over 100 crystals, our DFT code's and VASP's mean charges of an element differed by 0.01 e in the median, and by about 0.3 e at most, in perchlorates, where our DFT code's match a calculation with all the electrons."}, "notes": ["Sites are numbered by element in the order of the structure's list, and are given only where an element's atoms differ by 0.05 e or more.", "A Bader charge is not an oxidation state: in a salt it's usually smaller, and in an alloy it also counts how the atoms share the space.", "Our own script averages the atoms' charges, and gives any maximum of the density on a bond between two like atoms of a non-metal or metalloid to those atoms.", "Electrons between the atoms, as in an electride, count as an atom's unless the density has a maximum there.", "The values leave out spin–orbit coupling."], "values": {"mean_charges_e": {"La": 1.32, "Al": 0.75, "Sn": -1.36}, "charges_of_unlike_sites_e": {"La1": 1.39, "La2": 1.28, "Sn1": -1.56, "Sn2": -1.16}, "mean_basin_volumes_Å3": {"La": 25.3, "Al": 16.1, "Sn": 35.2}}, "structure": {"cell": {"a": 12.116, "b": 4.639, "c": 9.578, "beta": 112.51}, "sites": [["La", "2a", 0, 0, 0], ["La", "4i", 0.3756, 0, 0.3118], ["Al", "4i", 0.3162, 0, 0.6632], ["Sn", "4i", 0.0928, 0, 0.3953], ["Sn", "4i", 0.2915, 0, 0.9369]], "relaxed_in": "r²SCAN", "starting_structure": "a guess, made by putting other elements into a known structure and scaling its cell"}, "ground_state": {"method": "r²SCAN", "program": "our DFT code", "energy_above_hull_meV_per_atom": 66, "magnetic_order": "none"}, "run_times": {"this_property": ["Our DFT code, r²SCAN single point with Bader charges (9 atoms, 432 k-points): 13 s on 16 vCPUs (AMD EPYC)."]}}